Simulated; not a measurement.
{"formula": "Sc3Ir7P4", "space_group": "C2/m", "property": "orbital make-up of the electronic states", "method": {"name": "r²SCAN, with Löwdin's projections of the states", "program": "our DFT code", "known_error": "In our tests on 61 crystals, our DFT code and VASP agreed within 0.05 eV on a centre and 1 point on a share nine times in ten, but another choice of orbitals often changes a share by 10 to 60% of itself, and typically moves a centre by 0.1 eV, or by 0.3 for an early metal's d and 0.7 for a metal's p."}, "notes": ["Our DFT code projects the states on free atoms' orbitals, made orthogonal by Löwdin's method, and our own script averages over energy, so counts and shares are approximate.", "A shell's centre is the mean energy of the middle 80% of its filled states, over all its element's atoms, and its marks are the means around their 10% and 90% points. Its count includes its share of the bonds, so a formally empty shell has one too.", "Energies are from the Fermi level, and states are counted down to −12 eV, or −17 for Sc 3d and P 3p. A shell may have gaps between its marks, so its centre is a mean and needn't be a level. Weight in a distant band can pull a mark far out, and the centre too.", "Densities of states are of both spins, and are converged to about 5%, except beside narrow peaks and in dips. Those at the Fermi level are averaged over about 0.1 eV, so beside a steep edge they take in its tail.", "The rest of the states lies in shells that aren't named, such as most elements' outer s, or in no orbital, as between the atoms. Most metals' empty p shells aren't projected on, so their neighbours' counts and shares take in part of that weight.", "The d shell of Sc is wide enough to take in part of the neighbours' states, so its weight in the filled states and at the Fermi level can be too high.", "These states are calculated without spin–orbit coupling, which would split Ir 5d."], "values": {"filled_shells": {"Sc 3d": {"electrons_per_atom": 1.9, "centre_eV": -3.02, "lower_mark_eV": -7.8, "upper_mark_eV": -0.6}, "Ir 5d": {"electrons_per_atom": 7.9, "centre_eV": -3.76, "lower_mark_eV": -6.7, "upper_mark_eV": -1.4}, "P 3p": {"electrons_per_atom": 3.5, "centre_eV": -6.09, "lower_mark_eV": -8.2, "upper_mark_eV": -2.0}}, "states_at_the_fermi_level_per_eV_per_atom": 0.33, "mean_states_per_eV_per_atom_in_ranges_from_the_fermi_level": {"−1.5 to 0 eV": 0.44, "−0.3 to 0 eV": 0.35, "0 to 0.3 eV": 0.43, "0 to 1.5 eV": 0.46}, "shares_at_the_fermi_level_percent": {"Ir 5d": 51, "Sc 3d": 24, "P 3p": 13, "the rest": 11}, "states_at_the_fermi_level_per_eV_per_atom_of_its_element": {"Sc 3d": 0.38, "Ir 5d": 0.34, "P 3p": 0.16}}, "structure": {"cell": {"a": 14.479, "b": 3.869, "c": 8.917, "beta": 123.62}, "sites": [["Sc", "2a", 0, 0, 0], ["Sc", "4i", 0.3286, 0, 0.333], ["Ir", "2c", 0, 0, 0.5], ["Ir", "4i", 0.1659, 0, 0.4216], ["Ir", "4i", 0.2993, 0, 0.9454], ["Ir", "4i", 0.4936, 0, 0.7243], ["P", "4i", 0.1111, 0, 0.8293], ["P", "4i", 0.3317, 0, 0.7267]], "relaxed_in": "r²SCAN", "starting_structure": "a guess, made by putting other elements into another crystal's structure, and relaxing or resizing it with learned potentials"}, "ground_state": {"method": "r²SCAN", "program": "our DFT code", "energy_above_hull_meV_per_atom": 0, "magnetic_order": "none"}, "notes_on_the_results": {"notes": ["Within 1.5 eV of the Fermi level the density of states, per eV and atom and averaged over about 0.1 eV, is highest (0.75) at −1.30 eV. Within 1.5 eV of the Fermi level it is lowest (0.31) at +0.90 eV."]}, "run_times": {"this_property": ["Our DFT code, r²SCAN single point with density of states (14 atoms, 10×10×10 k-mesh, 19×19×19 k-mesh for the density of states): 3.5 min on 16 vCPUs (AMD EPYC)."]}}